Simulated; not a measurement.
{"material": "P6₃/mmc Tc(10-10) on Fm-3m PbS(100)", "family": "metals on semiconductors and insulators", "design": {"substrate": "PbS", "film": "Tc", "fit": 1}, "method": "One abrupt interface between two stoichiometric slabs in vacuum, at 0 K, with the film strained to the substrate. Indices are on the axes of each space group's standard setting. Each crystal was relaxed beforehand in r²SCAN+rVV10 in VASP. The learned potential PET-MAD ranked its faces and endings, and with D3 chose the arrangement, and but for magnetic metals and some other magnets set the film's thinning and inner displacements and each slab's far face, which DFT holds as they are. r²SCAN+rVV10 in our DFT code (PAW, 480 eV, dipole correction) relaxed up to 6 Å on each side of the interface, and the same atoms of each slab alone, for up to three pairs of endings. The values are those of the pair with the highest work of separation less the cost of its two cuts, which is the potential's less what the bare slabs gain in DFT. Band edges are those of the unstrained bulk crystals in HSE06, plus any spin–orbit shift, lined up by the atoms' potentials in each slab's middle, and followed to the interface along any field there. The spin–orbit shifts of PbS are HSE06's own, on that build. They're how far the whole zone's edges move, against the mean potential, when the coupling is turned on.", "check_against_measurements": {"summary": "The barriers were compared with published measurements on 249 pairs, whatever face was measured and with a pair's two barriers related by its measured gap, and were 0.45 eV off for electrons and 0.53 for holes (root mean square), with the largest misses on wide gaps. Their differences between two substrates under one metal beat predicting none, though for electrons only narrowly without the gaps of over 5 eV, but those between two metals on one substrate didn't: they were 0.44 eV off against 0.38, though 70% of those measured at 0.2 eV or more had the right sign. The works were compared with those of 62 pairs, mostly from liquid drops on ceramics or glass and then raised by 28% (the median by which the solid metals' calculated surface energies exceed their liquids' measured surface tensions), and were 0.76 J/m² too high on average, most of all on nitrides, SiC and diamond, and their differences were worse than predicting none (1.04 against 0.54 J/m²). The dipole is unchecked. Where two metals' barriers were calculated to differ by 0.65 eV or more, the measured difference was typically a third of that, so a ranking of metals is the calculation's, and may not hold in real contacts. The 25 electron barriers that were calculated at 0.6 eV or less, with 1.5 eV or more for holes, were 0.5 eV too low on average. About a fifth of the library was added after this comparison: most of its magnets, ordered alloys and semimetals, every crystal of over 24 atoms, and those with Pr, Nd or a noble gas. Eleven electron barriers with those metals, seven of them Cr's, were then 0.77 eV off, or 0.43 without Cr on BN, which was 2.2 eV too low. Three more were stopped unfinished.", "properties": {"electron barrier": {"bar": "missed, with an error in a change of substrate of 0.63 eV, against a bar of 0.40 and 1.31 for predicting no change", "least_change_taken_as_resolved": "0.65 eV"}, "hole barrier": {"bar": "missed, with an error in a change of substrate of 0.80 eV, against a bar of 0.40 and 1.71 for predicting no change", "least_change_taken_as_resolved": "0.8 eV"}}, "failed": {"a barrier's change between two metals on one substrate": "an error of 0.44 eV, against a bar of 0.40 and 0.38 for predicting no change", "work of separation": "an error in a change of 1.04 J/m², against a bar of 0.45 and 0.54 for predicting no change"}}, "known_limit": "Against measurements of liquid metals on crystals with a gap, this method's works of separation did worse than predicting no change. They are those of ideal, clean faces, and can be many times the measured ones, above all on diamond, SiC and nitrides. Our DFT code often warns that a k-mesh, which is shifted off Γ, lacks the crystal's symmetry. For 107 bulk crystals with that warning, the HSE06 gaps were within 0.1 eV of VASP's. Its effect on the slabs is untested.", "warnings": ["Nothing tests how far the two crystals would react in time, or whether this interface could be grown. Other faces, endings or oxygen contents can give very different values."], "caution": "Some of these results are doubtful; see the notes after them.", "substrate": {"formula": "PbS", "space_group": "Fm-3m", "lattice_lengths_A": [5.944, 5.944, 5.944], "face": "(100)", "cells_in_the_ending": 1, "outer_planes_before_relaxing": "PbS, PbS at 3.0 Å", "on_the_relaxed_bare_face": "each element's outermost atom lies at a depth of 0.0 Å for Pb and 0.0 Å for S", "hse06_gap_eV": 0.3, "r2scan_rvv10_gap_without_spin_orbit_coupling_eV": 0.59, "spin_orbit_coupling_included": true, "bare_ionisation_energy_eV": 4.4, "bare_electron_affinity_eV": 4.1}, "film": {"formula": "Tc", "space_group": "P6_3/mmc", "lattice_lengths_A": [2.733, 2.733, 4.377], "face": "(10-10)", "cells_in_the_ending": 1, "outer_planes_before_relaxing": "Tc, Tc at 0.8 Å, Tc at 2.4 Å", "note": "The lattice lengths are the unstrained crystal's, and the bare levels the strained film's.", "bare_work_function_eV": 4.64}, "fit": "3 cells of Tc(10-10) on 2 of PbS(100), with [0001] along [011], in 35.3 Å² and 62 atoms; the film is strained by +2.5% and −4.0% in the plane and +0.9% along its normal", "values": {"electron_barrier_eV": 0.14, "hole_barrier_eV": 0.17, "work_of_separation_J_per_m2": 2.26, "shortest_distance_across_A": 2.3, "interface_dipole_eV": 0.4}, "standard_errors": {"electron_barrier_eV": 0.2, "hole_barrier_eV": 0.2, "interface_dipole_eV": 0.2}, "definitions": {"electron_barrier_eV": "The substrate's conduction edge less the Fermi level.", "hole_barrier_eV": "The Fermi level less the substrate's valence edge.", "work_of_separation_J_per_m2": "The energy to part the interface into two relaxed slabs, with the film still strained.", "shortest_distance_across_A": "The shortest distance between an atom of the substrate and one of the film.", "interface_dipole_eV": "How far joining raises the film's levels against the substrate's, from where a common vacuum level puts them.", "standard_errors": "Rough allowances for tied endings, a field in a slab, charge in r²SCAN's bands or a semimetal's gap on the k-mesh. They aren't statistical, and leave out the method's own error."}, "search": ["the learned potential PET-MAD, with D3's dispersion, relaxed 32 placings, and has a work of separation of 2.29 J/m² for this one", "PbS ends, before relaxing and in one cell of its face, in PbS, PbS at 3.0 Å", "Tc ends, before relaxing and in one cell of its face, in Tc, Tc at 0.8 Å, Tc at 2.4 Å"], "other_endings": [], "bonding": "shortest distance across 2.30 Å (Tc–S, the film's atom first); contacts within 1.17 times their covalent radii and 0.7 Å of both atoms' shortest: Tc–S 8.5 per nm² at 2.30–2.43 Å, Tc–Pb 5.7 per nm² at 3.11 Å", "structure": {"cell_A": [[4.203, 0.0, 0.0], [0.0, 8.407, 0.0], [0.0, 0.0, 48.0]], "symbols": "Pb S Pb S Pb S Pb S Pb S Pb S Pb S Pb S Pb S Pb S Pb S Pb S Pb S Pb S Pb S Pb S Tc Tc Tc Tc Tc Tc Tc Tc Tc Tc Tc Tc Tc Tc Tc Tc Tc Tc Tc Tc Tc Tc Tc Tc Tc Tc Tc Tc Tc Tc", "substrate_atoms": 32, "positions_from_the_learned_potential_A": [[2.11, 2.1, 7.36], [0.01, 0.01, 7.41], [0.0, 8.4, 10.18], [2.11, 2.1, 10.14], [2.1, 2.1, 13.29], [0.0, 0.0, 13.29], [0.0, 0.0, 16.26], [2.1, 2.1, 16.26], [2.1, 2.1, 19.24], [0.0, 0.0, 19.24], [0.0, 0.0, 22.21], [2.1, 2.1, 22.21], [2.2, 2.09, 25.11], [4.13, 0.01, 25.01], [1.49, 8.34, 28.28], [3.63, 2.09, 28.48], [2.11, 6.31, 7.36], [0.01, 4.21, 7.41], [0.0, 4.2, 10.18], [2.11, 6.3, 10.14], [2.1, 6.3, 13.29], [0.0, 4.2, 13.29], [0.0, 4.2, 16.26], [2.1, 6.3, 16.26], [2.1, 6.3, 19.24], [0.0, 4.2, 19.24], [0.0, 4.2, 22.21], [2.1, 6.3, 22.21], [2.22, 6.3, 25.1], [4.13, 4.19, 25.01], [1.49, 4.23, 28.28], [3.64, 6.29, 27.97], [1.5, 7.69, 40.64], [3.6, 6.29, 39.95], [1.5, 6.29, 38.39], [3.6, 4.89, 37.59], [1.5, 7.7, 35.96], [3.61, 6.3, 35.21], [1.5, 6.29, 33.59], [3.61, 4.92, 32.8], [1.51, 7.67, 31.24], [3.59, 6.3, 30.29], [1.5, 2.09, 40.64], [3.6, 0.68, 39.95], [1.5, 0.69, 38.39], [3.6, 7.69, 37.59], [1.5, 2.09, 35.96], [3.61, 0.7, 35.2], [1.5, 0.68, 33.57], [3.61, 7.68, 32.81], [1.51, 2.08, 31.29], [3.61, 0.73, 30.48], [1.5, 4.89, 40.64], [3.6, 3.48, 39.95], [1.5, 3.49, 38.39], [3.6, 2.09, 37.59], [1.5, 4.89, 35.96], [3.61, 3.49, 35.19], [1.5, 3.51, 33.57], [3.61, 2.1, 32.78], [1.5, 4.9, 31.24], [3.6, 3.45, 30.48]], "relaxed_positions_A": [[2.11, 2.1, 7.36], [0.01, 0.01, 7.41], [0.0, 8.4, 10.18], [2.11, 2.1, 10.14], [2.1, 2.1, 13.29], [0.0, 0.0, 13.29], [0.0, 0.0, 16.26], [2.1, 2.1, 16.26], [2.1, 2.1, 19.24], [0.0, 0.0, 19.24], [0.0, 0.0, 22.21], [2.1, 2.1, 22.21], [2.19, 2.1, 25.07], [4.12, 0.01, 25.01], [1.52, 8.37, 28.23], [3.67, 2.09, 28.49], [2.11, 6.31, 7.36], [0.01, 4.21, 7.41], [0.0, 4.2, 10.18], [2.11, 6.3, 10.14], [2.1, 6.3, 13.29], [0.0, 4.2, 13.29], [0.0, 4.2, 16.26], [2.1, 6.3, 16.26], [2.1, 6.3, 19.24], [0.0, 4.2, 19.24], [0.0, 4.2, 22.21], [2.1, 6.3, 22.21], [2.21, 6.3, 25.05], [4.12, 4.19, 25.01], [1.52, 4.22, 28.23], [3.67, 6.29, 28.1], [1.53, 7.69, 40.62], [3.63, 6.29, 39.93], [1.53, 6.29, 38.37], [3.63, 4.89, 37.57], [1.53, 7.7, 35.94], [3.63, 6.3, 35.23], [1.53, 6.3, 33.58], [3.63, 4.91, 32.84], [1.53, 7.7, 31.27], [3.63, 6.3, 30.39], [1.53, 2.09, 40.62], [3.63, 0.68, 39.93], [1.53, 0.69, 38.37], [3.63, 7.69, 37.57], [1.53, 2.09, 35.94], [3.63, 0.69, 35.21], [1.53, 0.68, 33.58], [3.63, 7.69, 32.84], [1.53, 2.09, 31.33], [3.63, 0.72, 30.49], [1.53, 4.89, 40.62], [3.63, 3.49, 39.93], [1.53, 3.49, 38.37], [3.63, 2.09, 37.57], [1.53, 4.9, 35.94], [3.63, 3.5, 35.21], [1.53, 3.5, 33.58], [3.63, 2.09, 32.78], [1.53, 4.89, 31.27], [3.63, 3.47, 30.49]], "largest_force_eV_per_A": 0.021}, "notes_on_the_results": {"warnings": ["Spin–orbit coupling may close or invert PbS's gap, so its edges may be out by a few tenths of an eV.", "The Fermi level has reached r²SCAN's own valence band, whose carriers hold it back, so the barriers are less sure. The edges are read just behind the relaxed atoms.", "The joined cell has rearranged, moving an atom of S in PbS by 1.6 Å, and another search could end elsewhere.", "The comparison with measurements had no search of the whole zone, and took every spin–orbit shift from r²SCAN, so it doesn't test how the edges of PbS are found here."]}, "run_times": ["structure search with the learned potential PET-MAD and D3 (62 atoms): 148 s on 16 vCPUs (AMD EPYC).", "r²SCAN+rVV10 potentials and edges of a bulk crystal in our DFT code (2 atoms): 5 s on 16 vCPUs (AMD EPYC).", "HSE06 band edges of a bulk crystal in our DFT code (2 atoms): 8 s on 16 vCPUs (AMD EPYC).", "r²SCAN+rVV10 relaxation of a slab in our DFT code, 3 runs (30 to 62 atoms): 24 to 372 s each on 16 vCPUs (AMD EPYC, Intel Xeon).", "r²SCAN+rVV10 single point of a slab in our DFT code, 3 runs (30 to 62 atoms): 33 to 309 s each on 16 vCPUs (AMD EPYC, Intel Xeon).", "HSE06 band edges of PbS, at listed points and over the zone, in our DFT code (2 atoms): 9 s on 16 vCPUs (AMD EPYC).", "HSE06 band edges of PbS over the zone, without and with spin–orbit coupling, each started from r²SCAN, in our DFT code (2 atoms): 54 s on 16 vCPUs (Intel Xeon)."]}